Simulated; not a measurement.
{"subject": "Diffusion of O as an interstitial along the coincidence interface of Al3Sc(111) with two sheets of graphene", "series": ["Interstitials diffusing along the coincidence interface of Al3Sc(111) with two sheets of graphene, in which the moving element changes", "Diffusion of O as an interstitial along interfaces of Al3Sc (L12), in which the liner or cap changes"], "method": "Plane-wave PAW r²SCAN+rVV10, at a cutoff of 540 eV, with no spin–orbit coupling, zero-point energy, tunnelling or entropy. The periodic cell has 136 sites and one defect, 10.0 Å from its images. Its size is fixed, as are the atoms at its second interface, 15.6 Å away through the Al3Sc and 7.0 Å on the other side. The sheets were kept from sliding as a whole. The perfect crystal's cell has 108 sites, and meshes that are about as dense. A learned potential proposed the defect's forms and the hops between them, some of several atoms at once, from 4.5 Å into the Al3Sc, where heights are negative, to 1.0 Å beyond the interface. The guest wasn't tried on the sites of the C or inside that, where it may lie lower. An optimiser of ours then relaxed on r²SCAN+rVV10's forces the forms that might be lowest, and the forms and saddles of the lowest routes, aiming at 0.03 eV/Å, on 4 k-points and with a Gaussian smearing of 0.25 eV. Those runs had no spin. Hops in which atoms pass from site to site in a ring round the cell, or that take an antisite about half its width from the rest of the defect, were left out. Each relaxed hop was traced from end to end, in steps that move no atom by more than about 1 Å, so a short one may have no points but its ends and its top. No frequencies were calculated. Each energy is a single point on 28 k-points, with a search for lower electronic states, extrapolated from a smearing of 0.15 eV. There the program solves a few k-points and interpolates to the rest, and the search's trials take a coarser mesh. The other methods are such single points on r²SCAN+rVV10's deciding structures, on 28 k-points, scaled to their own volume of Al3Sc: rev-vdW-DF2 (510 eV, lengths × 1.0035) and RPBE+D4 (510 eV, lengths × 0.9961). Lengths, charges and moments are r²SCAN+rVV10's. A route is a chain of hops that carries O on without end, at least partly along the named direction, and its migration barrier is its highest point over that defect's lowest form. Each migration barrier counts from the lowest state in its own cell, so where the interface binds the mover it can have a higher one than the crystal and still carry more.", "known_errors": "In random cases without a gap, a second search, twice as hard and on another potential, changed the easiest direction's value by 0.03 eV on average (2% of the mean value), and by over 0.1 eV in 4 of 32, and the other direction's by 0.02 eV on average (1% of the mean value), and by over 0.1 eV in 3 of 32. In tests, mostly of metals' grain boundaries, a new search in a cell of about twice the area changed the easiest direction's value by 0.15 eV on average (8% of the mean value), and by over 0.1 eV in 7 of 12, and the other direction's by 0.13 eV on average (6% of the mean value), and by over 0.1 eV in 3 of 11. One ordered boundary or interface at 0 K isn't a real one, which is more disordered and has many routes.", "lab_check": "This sort missed its lab check, of activation energies along wires' interfaces. Differences between liners or caps were off by 0.39 eV, or 128% of their measured size. Real liners and caps are often amorphous, and ours are crystals.", "clean_interface": {"method": "r²SCAN+rVV10", "surface_cells_of_wire_and_partner": [3, 16], "angle_between_their_shortest_lattice_vectors_deg": 30.0, "wire_strain_percent": 0, "partner_principal_strains_percent": [1.8, 1.8], "wire_thickness_A": 15.6, "partner_thickness_A": 7.0, "wire_atoms_in_a_full_layer": 12, "wire_atoms_added_at_the_interface": 0, "wires_outer_layers": [{"atoms": 12, "spacing_from_the_partners_first_layer_A": 3.65}], "pairs_across_the_interface": {"Al-C": {"shortest_A": 3.61}, "Sc-C": {"shortest_A": 3.73}}, "work_of_separation_J_m2": 0.34, "work_of_parting_one_layer_within_the_wire_J_m2": 2.62, "found_by": "learned potentials' searches over translations and the number of the wire's formula units, with the lowest forms relaxed in r²SCAN+rVV10. The orientation and termination were chosen, and the interface was kept sharp."}, "in_the_perfect_crystal": [{"defect": "O as an interstitial", "searched": {"PET-MAD": {"starts": 25, "forms": 2, "paths": 34}, "r²SCAN+rVV10": {"forms": 2, "paths": 4, "further_tops_looked_at": 2}}, "forms": [{"form": "A", "O": {"neighbours_A": {"Al": [1.82, 1.82, 1.82], "Sc": [2.12]}, "next_atom_beyond_those_A": 3.18, "Voronoi_volume_A3": 10.5, "Bader_charge_e": -1.87}, "over_the_lowest_form_eV": {"r²SCAN+rVV10": 0.0}}, {"form": "B", "O": {"neighbours_A": {"Al": [1.76, 1.76], "Sc": [2.2, 2.2]}, "next_atom_beyond_those_A": 2.89, "Voronoi_volume_A3": 10.4, "Bader_charge_e": -1.8}, "over_the_lowest_form_eV": {"r²SCAN+rVV10": 0.35}}], "main_hops": [{"hop": 1, "between_forms": ["B", "A"], "atoms_that_move_A": [["O", 1.14]], "O_at_the_top": {"neighbours_A": {"Al": [1.76, 1.76]}, "next_atom_beyond_those_A": 2.16, "Voronoi_volume_A3": 10.6, "Bader_charge_e": -1.82}, "top_over_its_two_ends_eV": {"r²SCAN+rVV10": [0.11, 0.46]}, "top_over_the_lowest_form_eV": {"r²SCAN+rVV10": 0.46}}, {"hop": 2, "between_forms": ["A", "B"], "atoms_that_move_A": [["O", 2.08]], "O_at_the_top": {"neighbours_A": {"Al": [1.82, 2.05, 2.07], "Sc": [2.18, 2.18]}, "next_atom_beyond_those_A": 2.61, "Voronoi_volume_A3": 9.7, "Bader_charge_e": -1.87}, "top_over_its_two_ends_eV": {"r²SCAN+rVV10": [0.57, 0.22]}, "top_over_the_lowest_form_eV": {"r²SCAN+rVV10": 0.57}}], "lowest_route_in_any_direction": {"hops_in_a_repeat": 4, "repeat_A": 4.08, "highest_hop": 2, "migration_barrier_eV": {"r²SCAN+rVV10": 0.57, "rev-vdW-DF2": 0.5, "RPBE+D4": 0.43}}}], "at_the_interface": [{"defect": "O as an interstitial", "searched": {"PET-MAD": {"starts": 93, "forms": 17, "paths": 58}, "r²SCAN+rVV10": {"forms": 7, "paths": 6, "further_tops_looked_at": 4}}, "forms": [{"form": "A", "O": {"height_A": -0.98, "neighbours_A": {"Al": [1.82, 1.82], "Sc": [2.03]}, "next_atom_beyond_those_A": 3.0, "Voronoi_volume_A3": 14.1, "Bader_charge_e": -1.7}, "over_the_lowest_form_eV": {"r²SCAN+rVV10": 0.0}}, {"form": "B", "O": {"height_A": -0.99, "neighbours_A": {"Al": [1.82, 1.82], "Sc": [2.03]}, "next_atom_beyond_those_A": 2.93, "Voronoi_volume_A3": 14.2, "Bader_charge_e": -1.7}, "over_the_lowest_form_eV": {"r²SCAN+rVV10": 0.0}}, {"form": "C", "O": {"height_A": -0.98, "neighbours_A": {"Al": [1.82, 1.82], "Sc": [2.02]}, "next_atom_beyond_those_A": 2.93, "Voronoi_volume_A3": 14.2, "Bader_charge_e": -1.7}, "over_the_lowest_form_eV": {"r²SCAN+rVV10": 0.0}}, {"form": "D", "O": {"height_A": -1.04, "neighbours_A": {"Al": [1.81, 1.81], "Sc": [2.03]}, "next_atom_beyond_those_A": 3.06, "Voronoi_volume_A3": 14.2, "Bader_charge_e": -1.71}, "over_the_lowest_form_eV": {"r²SCAN+rVV10": 0.03}}, {"form": "E", "O": {"height_A": -1.04, "neighbours_A": {"Al": [1.81, 1.82], "Sc": [2.02]}, "next_atom_beyond_those_A": 2.97, "Voronoi_volume_A3": 14.3, "Bader_charge_e": -1.71}, "over_the_lowest_form_eV": {"r²SCAN+rVV10": 0.03}}, {"form": "F", "O": {"height_A": -1.04, "neighbours_A": {"Al": [1.81, 1.81], "Sc": [2.02]}, "next_atom_beyond_those_A": 2.97, "Voronoi_volume_A3": 14.3, "Bader_charge_e": -1.71}, "over_the_lowest_form_eV": {"r²SCAN+rVV10": 0.04}}, {"form": "G", "O": {"height_A": -1.73, "neighbours_A": {"Al": [1.85, 1.88, 1.91]}, "next_atom_beyond_those_A": 2.5, "Voronoi_volume_A3": 13.9, "Bader_charge_e": -1.86}, "over_the_lowest_form_eV": {"r²SCAN+rVV10": 1.12}}], "main_hops": [{"hop": 1, "between_forms": ["B", "E"], "atoms_that_move_A": [["O", 1.87]], "O_at_the_top": {"height_A": -0.8, "neighbours_A": {"Al": [1.74], "Sc": [1.91]}, "next_atom_beyond_those_A": 2.71, "Voronoi_volume_A3": 15.7, "Bader_charge_e": -1.51}, "top_over_its_two_ends_eV": {"r²SCAN+rVV10": [0.92, 0.89]}, "top_over_the_lowest_form_eV": {"r²SCAN+rVV10": 0.92}}, {"hop": 2, "between_forms": ["C", "F"], "atoms_that_move_A": [["O", 1.9]], "O_at_the_top": {"height_A": -0.8, "neighbours_A": {"Al": [1.74], "Sc": [1.91]}, "next_atom_beyond_those_A": 2.71, "Voronoi_volume_A3": 15.7, "Bader_charge_e": -1.51}, "top_over_its_two_ends_eV": {"r²SCAN+rVV10": [0.92, 0.89]}, "top_over_the_lowest_form_eV": {"r²SCAN+rVV10": 0.93}}, {"hop": 3, "between_forms": ["C", "G"], "atoms_that_move_A": [["O", 1.65]], "O_at_the_top": {"height_A": -1.67, "neighbours_A": {"Al": [1.82, 1.82, 2.08]}, "next_atom_beyond_those_A": 2.58, "Voronoi_volume_A3": 13.8, "Bader_charge_e": -1.85}, "top_over_its_two_ends_eV": {"r²SCAN+rVV10": [1.12, 0.01]}, "top_over_the_lowest_form_eV": {"r²SCAN+rVV10": 1.12}}, {"hop": 4, "between_forms": ["B", "G"], "atoms_that_move_A": [["O", 1.59]], "O_at_the_top": {"height_A": -1.68, "neighbours_A": {"Al": [1.82, 1.82, 2.07]}, "next_atom_beyond_those_A": 2.58, "Voronoi_volume_A3": 13.8, "Bader_charge_e": -1.85}, "top_over_its_two_ends_eV": {"r²SCAN+rVV10": [1.12, 0.01]}, "top_over_the_lowest_form_eV": {"r²SCAN+rVV10": 1.13}}], "lowest_route_along_[10-1]": {"hops_in_a_repeat": 8, "repeat_A": {"[10-1]": 8.66, "[-12-1]": 5.0}, "highest_hop": 4, "migration_barrier_eV": {"r²SCAN+rVV10": 1.13, "rev-vdW-DF2": 0.98, "RPBE+D4": 1.03}}, "lowest_route_along_[-12-1]": {"hops_in_a_repeat": 8, "repeat_A": {"[10-1]": 8.66, "[-12-1]": 5.0}, "highest_hop": 4, "migration_barrier_eV": {"r²SCAN+rVV10": 1.13, "rev-vdW-DF2": 0.98, "RPBE+D4": 1.03}}}], "result": {"in the perfect crystal": {"migration_barrier_eV": {"r²SCAN+rVV10": 0.57, "rev-vdW-DF2": 0.5, "RPBE+D4": 0.43}}, "along [10-1]": {"migration_barrier_eV": {"r²SCAN+rVV10": 1.13, "rev-vdW-DF2": 0.98, "RPBE+D4": 1.03}}, "along [-12-1]": {"migration_barrier_eV": {"r²SCAN+rVV10": 1.13, "rev-vdW-DF2": 0.98, "RPBE+D4": 1.03}}, "segregation_energy_eV_negative_if_bound": {"r²SCAN+rVV10": -1.63, "rev-vdW-DF2": -1.42, "RPBE+D4": -1.64}, "easiest_top_over_the_lowest_state_in_the_perfect_crystal_eV": {"r²SCAN+rVV10": -0.51, "rev-vdW-DF2": -0.44, "RPBE+D4": -0.61}, "easiest_direction_less_the_perfect_crystal_eV": {"r²SCAN+rVV10": 0.55, "rev-vdW-DF2": 0.48, "RPBE+D4": 0.6}, "agreement": "The methods agree on the sign. In r²SCAN+rVV10, rev-vdW-DF2 and RPBE+D4 the migration barrier is higher along the interface. They span 0.12 eV, or 20% of the largest.", "with_the_segregation_energy_counted": {"about": "That difference plus the segregation energy is the change in the activation energy of the flux that this defect carries, while it's dilute and in equilibrium with the perfect crystal. A strongly bound one soon fills its sites, and then gains less. Another defect may carry more.", "easiest_direction_less_the_perfect_crystal_eV": {"r²SCAN+rVV10": -1.08, "rev-vdW-DF2": -0.94, "RPBE+D4": -1.04}, "agreement": "The methods agree on the sign. In r²SCAN+rVV10, rev-vdW-DF2 and RPBE+D4 that flux has a lower activation energy along the interface. They span 0.14 eV, or 13% of the largest."}, "log10_rates": {"about": "The common logarithm of (kT/h) exp(−E/kT), per second, with that migration barrier as E. The prefactor is assumed, and entropies and correlation are left out, so it may be off by a few powers of ten. It's for a defect that is already there.", "at_100_C": {"easiest direction": {"r²SCAN+rVV10": -2.4, "rev-vdW-DF2": -0.3, "RPBE+D4": -1.0, "spread": 2.1}, "perfect crystal": {"r²SCAN+rVV10": 5.2, "rev-vdW-DF2": 6.1, "RPBE+D4": 7.1, "spread": 1.9}}, "at_400_C": {"easiest direction": {"r²SCAN+rVV10": 4.7, "rev-vdW-DF2": 5.8, "RPBE+D4": 5.4, "spread": 1.1}, "perfect crystal": {"r²SCAN+rVV10": 8.9, "rev-vdW-DF2": 9.4, "RPBE+D4": 9.9, "spread": 1.0}}}}, "structures": {"of": "O as an interstitial, at the interface, relaxed in r²SCAN+rVV10", "cell_A": [[8.6554, 4.9972, 0.0], [-8.6554, 4.9972, 0.0], [0.0, 0.0, 22.6063]], "interface_at_z_A": 11.3, "symbols": "Sc Al Al Al Sc Al Al Al Sc Al Al Al C C C C C C C C C C C C C C C C C C C C C C C C C C C C C C C C Sc Al Al Al Sc Al Al Al Sc Al Al Al Sc Al Al Al Sc Al Al Al Sc Al Al Al Sc Al Al Al Sc Al Al Al Sc Al Al Al Sc Al Al Al Sc Al Al Al Sc Al Al Al Sc Al Al Al Sc Al Al Al Sc Al Al Al C C C C C C C C C C C C C C C C C C C C C C C C C C C C C C C C O", "lowest_form_A": [[7.92, 4.58, 20.22], [0.74, 2.06, 20.08], [2.15, -0.39, 20.08], [6.46, -2.94, 20.09], [5.04, -0.42, 20.22], [6.51, 2.06, 20.08], [7.93, -0.39, 20.08], [3.57, 2.06, 20.08], [2.15, 4.58, 20.22], [3.62, 7.06, 20.09], [5.04, 4.61, 20.09], [0.69, 7.06, 20.08], [6.48, 3.74, 16.47], [5.76, 2.49, 16.47], [4.32, 4.99, 16.45], [3.6, 3.74, 16.47], [4.32, 2.49, 16.47], [3.6, 1.25, 16.48], [2.15, 6.24, 16.47], [1.43, 4.99, 16.48], [2.15, 3.74, 16.48], [1.43, 2.49, 16.48], [2.15, 1.24, 16.47], [1.43, -0.0, 16.48], [8.65, 2.49, 16.48], [7.92, 1.24, 16.48], [8.64, -0.0, 16.48], [7.92, -1.25, 16.47], [8.65, -2.5, 16.47], [7.92, -3.75, 16.47], [8.65, 4.99, 16.48], [7.92, 3.74, 16.48], [6.48, 1.25, 16.48], [5.76, -0.01, 16.48], [6.48, -1.26, 16.47], [5.76, -2.5, 16.45], [6.48, 6.24, 16.45], [5.76, 4.99, 16.45], [4.32, -0.01, 16.48], [3.6, -1.26, 16.47], [4.32, 7.49, 16.45], [3.6, 6.24, 16.45], [2.15, 8.74, 16.47], [1.43, 7.49, 16.47], [2.15, 7.91, 22.58], [3.57, 0.43, 22.52], [5.04, -2.11, 22.52], [0.73, 0.43, 22.52], [7.92, -2.08, 22.58], [0.69, 5.43, 22.52], [2.15, 2.89, 22.52], [6.5, 0.43, 22.52], [5.04, 2.92, 22.58], [6.46, 5.43, 22.52], [7.92, 2.88, 22.52], [3.61, 5.43, 22.52], [5.03, 6.25, 2.3], [6.47, -1.24, 2.3], [7.92, -3.74, 2.31], [3.59, -1.24, 2.3], [2.15, 1.25, 2.3], [3.59, 3.76, 2.3], [5.03, 1.25, 2.3], [0.71, 3.76, 2.3], [7.92, 1.25, 2.3], [0.7, 8.75, 2.31], [2.15, 6.25, 2.31], [6.48, 3.75, 2.3], [7.91, 4.58, 4.68], [0.7, 2.09, 4.66], [2.15, -0.41, 4.66], [6.48, -2.91, 4.66], [5.03, -0.41, 4.67], [6.48, 2.09, 4.67], [7.91, -0.41, 4.67], [3.59, 2.09, 4.66], [2.14, 4.59, 4.67], [3.59, 7.09, 4.66], [5.03, 4.59, 4.66], [0.7, 7.09, 4.67], [2.17, 7.94, 6.99], [3.62, 0.43, 7.05], [5.04, -2.04, 7.05], [0.69, 0.41, 7.03], [7.91, -2.1, 6.99], [0.72, 5.42, 7.1], [2.13, 2.96, 7.05], [6.45, 0.42, 7.08], [5.0, 2.94, 6.99], [6.48, 5.4, 7.05], [7.92, 2.95, 7.1], [3.56, 5.42, 7.03], [5.01, 6.27, 9.33], [6.45, -1.24, 9.52], [7.9, -3.8, 9.52], [3.66, -1.18, 9.43], [2.14, 1.25, 9.33], [3.52, 3.79, 9.52], [5.01, 1.25, 9.52], [0.69, 3.71, 9.45], [7.93, 1.28, 9.45], [0.68, 8.83, 9.56], [2.19, 6.22, 9.56], [6.42, 3.78, 9.46], [6.48, 3.74, 13.16], [5.04, 3.74, 13.15], [4.32, 4.99, 13.15], [2.88, 4.99, 13.16], [4.32, 2.49, 13.15], [2.88, 2.49, 13.15], [2.16, 6.24, 13.16], [0.71, 6.24, 13.18], [2.16, 3.74, 13.16], [0.72, 3.74, 13.16], [2.16, 1.24, 13.14], [0.71, 1.24, 13.15], [8.65, 2.49, 13.18], [7.21, 2.49, 13.17], [8.65, -0.01, 13.17], [7.21, -0.01, 13.16], [8.65, -2.51, 13.15], [7.21, -2.51, 13.15], [8.65, 4.99, 13.16], [7.21, 4.99, 13.16], [6.48, 1.24, 13.16], [5.04, 1.24, 13.15], [6.48, -1.26, 13.15], [5.04, -1.26, 13.15], [6.49, 6.24, 13.14], [5.04, 6.24, 13.13], [4.32, -0.01, 13.15], [2.88, -0.01, 13.14], [4.32, 7.49, 13.14], [2.88, 7.49, 13.15], [2.16, 8.74, 13.15], [0.71, 8.74, 13.17], [9.52, 2.19, 10.32]], "top_of_the_easiest_route_A": [[7.92, 4.58, 20.22], [0.74, 2.06, 20.08], [2.15, -0.39, 20.08], [6.46, -2.94, 20.09], [5.04, -0.42, 20.22], [6.51, 2.06, 20.08], [7.93, -0.39, 20.08], [3.57, 2.06, 20.08], [2.15, 4.58, 20.22], [3.62, 7.06, 20.09], [5.04, 4.61, 20.09], [0.69, 7.06, 20.08], [6.48, 3.74, 16.47], [5.76, 2.49, 16.47], [4.32, 4.99, 16.45], [3.6, 3.74, 16.47], [4.32, 2.49, 16.47], [3.6, 1.25, 16.48], [2.15, 6.24, 16.47], [1.43, 4.99, 16.48], [2.15, 3.74, 16.48], [1.43, 2.49, 16.48], [2.15, 1.24, 16.47], [1.43, -0.0, 16.48], [8.65, 2.49, 16.48], [7.92, 1.24, 16.48], [8.64, -0.0, 16.48], [7.92, -1.25, 16.47], [8.65, -2.5, 16.47], [7.92, -3.75, 16.47], [8.65, 4.99, 16.48], [7.92, 3.74, 16.48], [6.48, 1.25, 16.48], [5.76, -0.01, 16.48], [6.48, -1.26, 16.47], [5.76, -2.5, 16.45], [6.48, 6.24, 16.45], [5.76, 4.99, 16.45], [4.32, -0.01, 16.48], [3.6, -1.26, 16.47], [4.32, 7.49, 16.45], [3.6, 6.24, 16.45], [2.15, 8.74, 16.47], [1.43, 7.49, 16.47], [2.15, 7.91, 22.58], [3.58, 0.43, 22.52], [5.04, -2.11, 22.52], [0.73, 0.43, 22.52], [7.93, -2.08, 22.58], [0.69, 5.43, 22.52], [2.15, 2.89, 22.52], [6.5, 0.43, 22.52], [5.04, 2.91, 22.59], [6.46, 5.42, 22.52], [7.92, 2.89, 22.52], [3.62, 5.42, 22.52], [5.04, 6.24, 2.31], [6.48, -1.25, 2.31], [7.92, -3.75, 2.31], [3.6, -1.24, 2.3], [2.15, 1.25, 2.3], [3.59, 3.75, 2.31], [5.04, 1.25, 2.31], [0.71, 3.75, 2.31], [7.92, 1.25, 2.31], [0.7, 8.75, 2.31], [2.15, 6.25, 2.31], [6.48, 3.75, 2.32], [7.92, 4.59, 4.69], [0.71, 2.08, 4.67], [2.15, -0.4, 4.67], [6.47, -2.92, 4.67], [5.04, -0.42, 4.67], [6.47, 2.09, 4.69], [7.92, -0.41, 4.66], [3.6, 2.09, 4.67], [2.15, 4.59, 4.67], [3.59, 7.09, 4.66], [5.04, 4.58, 4.69], [0.7, 7.08, 4.67], [2.14, 7.92, 7.0], [3.6, 0.4, 7.05], [5.04, -2.01, 7.08], [0.68, 0.41, 7.08], [7.92, -2.08, 7.0], [0.75, 5.39, 7.07], [2.13, 2.94, 7.05], [6.49, 0.42, 7.04], [5.01, 2.91, 7.08], [6.5, 5.4, 7.1], [7.91, 2.95, 7.1], [3.59, 5.44, 7.04], [5.05, 6.33, 9.37], [6.55, -1.28, 9.56], [7.94, -3.77, 9.52], [3.6, -1.23, 9.51], [2.19, 1.28, 9.38], [3.4, 3.99, 9.41], [5.14, 0.97, 9.4], [0.72, 3.76, 9.51], [7.99, 1.24, 9.37], [0.7, 8.79, 9.53], [2.15, 6.34, 9.56], [6.48, 3.76, 9.54], [6.48, 3.74, 13.12], [5.04, 3.74, 13.11], [4.32, 4.99, 13.1], [2.88, 4.99, 13.12], [4.32, 2.49, 13.1], [2.88, 2.49, 13.1], [2.16, 6.24, 13.13], [0.71, 6.24, 13.14], [2.16, 3.74, 13.11], [0.71, 3.74, 13.13], [2.16, 1.24, 13.1], [0.71, 1.24, 13.11], [8.65, 2.49, 13.14], [7.21, 2.49, 13.13], [8.65, -0.01, 13.13], [7.21, -0.01, 13.13], [8.65, -2.5, 13.12], [7.21, -2.5, 13.12], [8.65, 4.99, 13.12], [7.21, 4.99, 13.12], [6.48, 1.24, 13.12], [5.04, 1.24, 13.11], [6.48, -1.26, 13.13], [5.04, -1.26, 13.12], [6.49, 6.24, 13.11], [5.04, 6.24, 13.1], [4.32, -0.01, 13.12], [2.88, -0.01, 13.11], [4.32, 7.49, 13.11], [2.88, 7.49, 13.12], [2.16, 8.74, 13.12], [0.71, 8.74, 13.13], [-3.97, 7.72, 9.63]]}, "run_times": ["r²SCAN+rVV10 stresses of the perfect crystal, for its lattice, in the DFT code (4 atoms): 7 s on 16 vCPUs (AMD EPYC).", "search for forms and paths on the learned potential PET-MAD (137 atoms): 1,906 s on 16 vCPUs (AMD EPYC).", "r²SCAN+rVV10 relaxations of forms, paths and saddles in the DFT code, 18 runs (109 to 137 atoms): 89 to 858 s each on 8 vCPUs (AMD EPYC, Intel Xeon).", "search for forms and paths on the learned potential PET-MAD, 9 runs (109 to 137 atoms): 2 to 1,038 s each on 8 vCPUs (AMD EPYC, Intel Xeon).", "r²SCAN+rVV10 single point, with a search for lower electronic states, in the DFT code, 12 runs (136 to 137 atoms): 28 to 42 s each on one H100.", "rev-vdW-DF2 stresses of the perfect crystal, for its lattice, in the DFT code (4 atoms): 7 s on 16 vCPUs (AMD EPYC).", "rev-vdW-DF2 single point, with a search for lower electronic states, in the DFT code, 4 runs (137 atoms): 173 to 808 s each on 16 vCPUs (AMD EPYC, Intel Xeon).", "RPBE+D4 stresses of the perfect crystal, for its lattice, in the DFT code (4 atoms): 8 s on 16 vCPUs (AMD EPYC).", "RPBE+D4 single point, with a search for lower electronic states, in the DFT code, 3 runs (137 atoms): 124 to 263 s each on 16 vCPUs (AMD EPYC, Intel Xeon).", "RPBE+D4 single point, with a search for lower electronic states, in the DFT code, 2 runs (136 to 137 atoms): 16 to 25 s each on one H100.", "rev-vdW-DF2 single point, with a search for lower electronic states, in the DFT code (136 atoms): 19 s on one H100.", "r²SCAN+rVV10 single point, with a search for lower electronic states, in the DFT code, 5 runs (108 to 109 atoms): 426 to 729 s each on 8 vCPUs (AMD EPYC, Intel Xeon).", "rev-vdW-DF2 single point, with a search for lower electronic states, in the DFT code, 3 runs (108 to 109 atoms): 222 to 269 s each on 8 vCPUs (AMD EPYC, Intel Xeon).", "RPBE+D4 single point, with a search for lower electronic states, in the DFT code, 3 runs (108 to 109 atoms): 138 to 252 s each on 8 vCPUs (AMD EPYC, Intel Xeon)."]}